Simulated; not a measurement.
{"material": "P4/mmm CuAu(101) on P-3m1 SbTe(0001)", "family": "metals on semiconductors and insulators", "design": {"substrate": "SbTe", "film": "CuAu", "fit": 1}, "method": "Our DFT code. r²SCAN+rVV10 with PAW at 480 eV and a dipole correction, on two stoichiometric slabs that meet at one interface, in vacuum. A metal's slab is about 12 Å thick, and another's about 18 to 22 Å, or less in the densest crystals. The learned potential PET-MAD, with D3, thins the strained film, relaxes each slab's far face, and searches the placings of a few stored endings. It moves a magnetic metal, and some other magnets, only as a whole, and those thin as a usual metal does. For up to three pairs of endings, DFT then relaxes up to 6 Å on each side of the interface, with the rest of the film rigid, and the same atoms of each slab alone. The values are those of the pair with the highest work of separation less the cost of its two cuts, which is the potential's less what the bare slabs gain in DFT. Band edges are the unstrained bulk crystals' in HSE06, plus spin–orbit shifts from r²SCAN in VASP where an element is as heavy as Cu (in a magnet, only with Se, Br, Te or I). They are lined up by the atoms' potentials in each slab's middle, and followed to the interface along any field there. Where a metal's carriers enter r²SCAN's own bands, they are read just behind the relaxed atoms. The crystals were relaxed once beforehand in VASP's r²SCAN+rVV10, and PET-MAD ranked their faces.", "check_against_measurements": {"summary": "The barriers were compared with published measurements on 249 pairs, whatever face was measured and with a pair's two barriers related by its measured gap, and were 0.45 eV off for electrons and 0.53 for holes (root mean square), with the largest misses on wide gaps. Their differences between two substrates under one metal beat predicting none, though for electrons only narrowly without the gaps of over 5 eV, but those between two metals on one substrate didn't: they were 0.44 eV off against 0.38, though 70% of those measured at 0.2 eV or more had the right sign. The works were compared with those of 62 pairs, mostly from liquid drops on ceramics or glass and then raised by 28% (the median by which the solid metals' calculated surface energies exceed their liquids' measured surface tensions), and were 0.76 J/m² too high on average, most of all on nitrides, SiC and diamond, and their differences were worse than predicting none (1.04 against 0.54 J/m²). The dipole is unchecked. Where two metals' barriers were calculated to differ by 0.65 eV or more, the measured difference was typically a third of that, so a ranking of metals is the calculation's, and may not hold in real contacts. The 25 electron barriers that were calculated at 0.6 eV or less, with 1.5 eV or more for holes, were 0.5 eV too low on average. About a fifth of the library was added after this comparison: most of its magnets, ordered alloys and semimetals, every crystal of over 24 atoms, and those with Pr, Nd or a noble gas. Eleven electron barriers with those metals, seven of them Cr's, were then 0.77 eV off, or 0.43 without Cr on BN, which was 2.2 eV too low. Three more were stopped unfinished.", "properties": {"electron barrier": {"bar": "missed, with an error in a change of substrate of 0.63 eV, against a bar of 0.40 and 1.31 for predicting no change", "least_change_taken_as_resolved": "0.65 eV"}, "hole barrier": {"bar": "missed, with an error in a change of substrate of 0.80 eV, against a bar of 0.40 and 1.71 for predicting no change", "least_change_taken_as_resolved": "0.8 eV"}}, "failed": {"a barrier's change between two metals on one substrate": "an error of 0.44 eV, against a bar of 0.40 and 0.38 for predicting no change", "work of separation": "an error in a change of 1.04 J/m², against a bar of 0.45 and 0.54 for predicting no change"}}, "known_limit": "Against measurements of liquid metals on crystals with a gap, this method's works of separation did worse than predicting no change. They are those of ideal, clean faces, and can be many times the measured ones, above all on diamond, SiC and nitrides.", "no_result": "The electrons did not reach self-consistency.", "run_times": ["structure search with the learned potential PET-MAD and D3 (108 atoms): 148 s on 16 vCPUs (AMD EPYC).", "r²SCAN+rVV10 potentials and edges of a bulk crystal in our DFT code (12 atoms): 6 s on 16 vCPUs (AMD EPYC).", "HSE06 band edges of a bulk crystal in our DFT code (12 atoms): 38 s on 16 vCPUs (AMD EPYC).", "a step, with no result: 763 s on 16 vCPUs (AMD EPYC)."]}